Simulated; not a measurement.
{"material": "P-3m1 PtTe₂(0001) on P-3m1 MgAl₂C₂(0001)", "family": "metals on semiconductors and insulators", "design": {"substrate": "MgAl2C2", "film": "PtTe2", "fit": 1}, "method": "One abrupt interface between two stoichiometric slabs in vacuum, at 0 K, with the film strained to the substrate. Indices are on the axes of each space group's standard setting. Each crystal was relaxed beforehand in r²SCAN+rVV10 in VASP. The learned potential PET-MAD ranked its faces and endings, and with D3 chose the arrangement, and but for magnetic metals and some other magnets set the film's thinning and inner displacements and each slab's far face, which DFT holds as they are. r²SCAN+rVV10 in our DFT code (PAW, 480 eV, dipole correction) relaxed up to 6 Å on each side of the interface, and the same atoms of each slab alone, for up to three pairs of endings. The values are those of the pair with the highest work of separation less the cost of its two cuts, which is the potential's less what the bare slabs gain in DFT. Band edges are those of the unstrained bulk crystals in HSE06, plus any spin–orbit shift from r²SCAN in VASP, lined up by the atoms' potentials in each slab's middle, and followed to the interface along any field there.", "check_against_measurements": {"summary": "The barriers were compared with published measurements on 249 pairs, whatever face was measured and with a pair's two barriers related by its measured gap, and were 0.45 eV off for electrons and 0.53 for holes (root mean square), with the largest misses on wide gaps. Their differences between two substrates under one metal beat predicting none, though for electrons only narrowly without the gaps of over 5 eV, but those between two metals on one substrate didn't: they were 0.44 eV off against 0.38, though 70% of those measured at 0.2 eV or more had the right sign. The works were compared with those of 62 pairs, mostly from liquid drops on ceramics or glass and then raised by 28% (the median by which the solid metals' calculated surface energies exceed their liquids' measured surface tensions), and were 0.76 J/m² too high on average, most of all on nitrides, SiC and diamond, and their differences were worse than predicting none (1.04 against 0.54 J/m²). The dipole is unchecked. Where two metals' barriers were calculated to differ by 0.65 eV or more, the measured difference was typically a third of that, so a ranking of metals is the calculation's, and may not hold in real contacts. The 25 electron barriers that were calculated at 0.6 eV or less, with 1.5 eV or more for holes, were 0.5 eV too low on average. About a fifth of the library was added after this comparison: most of its magnets, ordered alloys and semimetals, every crystal of over 24 atoms, and those with Pr, Nd or a noble gas. Eleven electron barriers with those metals, seven of them Cr's, were then 0.77 eV off, or 0.43 without Cr on BN, which was 2.2 eV too low. Three more were stopped unfinished.", "properties": {"electron barrier": {"bar": "missed, with an error in a change of substrate of 0.63 eV, against a bar of 0.40 and 1.31 for predicting no change", "least_change_taken_as_resolved": "0.65 eV"}, "hole barrier": {"bar": "missed, with an error in a change of substrate of 0.80 eV, against a bar of 0.40 and 1.71 for predicting no change", "least_change_taken_as_resolved": "0.8 eV"}}, "failed": {"a barrier's change between two metals on one substrate": "an error of 0.44 eV, against a bar of 0.40 and 0.38 for predicting no change", "work of separation": "an error in a change of 1.04 J/m², against a bar of 0.45 and 0.54 for predicting no change"}}, "known_limit": "Against measurements of liquid metals on crystals with a gap, this method's works of separation did worse than predicting no change. They are those of ideal, clean faces, and can be many times the measured ones, above all on diamond, SiC and nitrides.", "warnings": ["Nothing tests how far the two crystals would react in time, or whether this interface could be grown. Other faces, endings or oxygen contents can give very different values."], "caution": "Some of these results are doubtful; see the notes after them.", "substrate": {"formula": "MgAl2C2", "space_group": "P-3m1", "lattice_lengths_A": [3.366, 3.366, 5.76], "face": "(0001)", "cells_in_the_ending": 1, "outer_planes_before_relaxing": "Al, C at 0.5 Å, Mg at 2.0 Å", "on_the_relaxed_bare_face": "each element's outermost atom lies at a depth of 0.0 Å for Al, 0.4 Å for C and 2.0 Å for Mg", "hse06_gap_eV": 2.53, "r2scan_rvv10_gap_without_spin_orbit_coupling_eV": 2.13, "spin_orbit_coupling_included": false, "bare_ionisation_energy_eV": 4.27, "bare_electron_affinity_eV": 1.75}, "film": {"formula": "PtTe2", "space_group": "P-3m1", "lattice_lengths_A": [4.042, 4.042, 5.304], "face": "(0001)", "cells_in_the_ending": 1, "outer_planes_before_relaxing": "Te, Pt at 1.4 Å, Te at 2.7 Å", "on_the_relaxed_bare_face": "each element's outermost atom lies at a depth of 0.0 Å for Te and 1.5 Å for Pt", "note": "The lattice lengths are the unstrained crystal's, and the bare levels the strained film's.", "bare_work_function_eV": 4.46}, "fit": "3 cells of PtTe₂(0001) on 4 of MgAl₂C₂(0001), with [01-10] along [11-20], in 39.3 Å² and 107 atoms; the film is strained by −3.9% and −3.9% in the plane and +6.8% along its normal", "values": {"electron_barrier_eV": 2.18, "hole_barrier_eV": 0.35, "work_of_separation_J_per_m2": 0.54, "shortest_distance_across_A": 2.97, "interface_dipole_eV": 0.53}, "standard_errors": {"electron_barrier_eV": 0.2, "hole_barrier_eV": 0.2, "interface_dipole_eV": 0.2}, "definitions": {"electron_barrier_eV": "The substrate's conduction edge less the Fermi level.", "hole_barrier_eV": "The Fermi level less the substrate's valence edge.", "work_of_separation_J_per_m2": "The energy to part the interface into two relaxed slabs, with the film still strained.", "shortest_distance_across_A": "The shortest distance between an atom of the substrate and one of the film.", "interface_dipole_eV": "How far joining raises the film's levels against the substrate's, from where a common vacuum level puts them.", "standard_errors": "Rough allowances for tied endings, a field in a slab, charge in r²SCAN's bands or a semimetal's gap on the k-mesh. They aren't statistical, and leave out the method's own error."}, "search": ["the learned potential PET-MAD, with D3's dispersion, relaxed 32 placings, and has a work of separation of 0.76 J/m² for this one", "MgAl₂C₂ ends, before relaxing and in one cell of its face, in Al, C at 0.5 Å, Mg at 2.0 Å", "PtTe₂ ends, before relaxing and in one cell of its face, in Te, Pt at 1.4 Å, Te at 2.7 Å"], "other_endings": [], "bonding": "shortest distance across 2.97 Å (Te–Al, the film's atom first); contacts within 1.17 times their covalent radii and 0.7 Å of both atoms' shortest: Te–Al 7.6 per nm² at 2.97–2.98 Å", "structure": {"cell_A": [[6.732, 0.0, 0.0], [-3.366, 5.83, 0.0], [0.0, 0.0, 51.84]], "symbols": "Al C Mg C Al Al C Mg C Al Al C Mg C Al Al C Mg C Al Al C Mg C Al Al C Mg C Al Al C Mg C Al Al C Mg C Al Al C Mg C Al Al C Mg C Al Al C Mg C Al Al C Mg C Al Al C Mg C Al Al C Mg C Al Al C Mg C Al Al C Mg C Al Te Pt Te Te Pt Te Te Pt Te Te Pt Te Te Pt Te Te Pt Te Te Pt Te Te Pt Te Te Pt Te", "substrate_atoms": 80, "positions_from_the_learned_potential_A": [[1.68, 0.98, 6.66], [-0.0, 1.95, 7.1], [0.0, 0.0, 8.68], [1.68, 0.97, 10.24], [-0.0, 1.94, 10.7], [1.68, 0.97, 12.43], [0.0, 1.94, 12.89], [0.0, 0.0, 14.45], [1.68, 0.97, 16.0], [0.0, 1.94, 16.47], [1.68, 0.97, 18.19], [0.0, 1.94, 18.66], [0.0, 0.0, 20.21], [1.68, 0.97, 21.76], [0.0, 1.94, 22.23], [1.68, 0.97, 23.96], [0.0, 1.94, 24.4], [0.02, 0.03, 26.01], [1.69, 0.97, 27.5], [0.03, 1.97, 28.06], [-0.0, 3.89, 6.66], [-1.68, 4.86, 7.1], [-1.68, 2.92, 8.68], [0.0, 3.89, 10.24], [-1.68, 4.86, 10.7], [0.0, 3.89, 12.43], [-1.68, 4.86, 12.89], [5.05, 2.92, 14.45], [0.0, 3.89, 16.0], [-1.68, 4.86, 16.47], [0.0, 3.89, 18.19], [-1.68, 4.86, 18.66], [5.05, 2.92, 20.21], [0.0, 3.89, 21.76], [-1.68, 4.86, 22.23], [0.0, 3.88, 23.98], [-1.68, 4.86, 24.4], [5.05, 2.91, 26.04], [-0.02, 3.91, 27.51], [-1.72, 4.87, 28.06], [5.05, 0.98, 6.66], [3.37, 1.95, 7.1], [3.37, 0.0, 8.68], [5.05, 0.97, 10.24], [3.37, 1.94, 10.7], [5.05, 0.97, 12.43], [3.37, 1.94, 12.89], [3.37, -0.0, 14.45], [5.05, 0.97, 16.0], [3.37, 1.94, 16.47], [5.05, 0.97, 18.19], [3.37, 1.94, 18.66], [3.37, -0.0, 20.21], [5.05, 0.97, 21.76], [3.37, 1.94, 22.23], [5.05, 0.97, 23.98], [3.37, 1.94, 24.4], [-0.04, 5.83, 26.01], [5.09, 0.97, 27.51], [3.38, 1.9, 28.06], [3.37, 3.89, 6.66], [1.68, 4.86, 7.1], [1.68, 2.92, 8.68], [3.37, 3.89, 10.24], [1.68, 4.86, 10.7], [3.37, 3.89, 12.43], [1.68, 4.86, 12.89], [1.68, 2.92, 14.45], [3.37, 3.89, 16.0], [1.68, 4.86, 16.47], [3.37, 3.89, 18.19], [1.68, 4.86, 18.66], [1.68, 2.92, 20.21], [3.37, 3.89, 21.76], [1.68, 4.86, 22.23], [3.37, 3.89, 23.98], [1.68, 4.86, 24.4], [1.7, 2.88, 26.01], [3.35, 3.85, 27.51], [1.69, 4.86, 27.96], [2.8, 2.91, 45.18], [5.05, 2.91, 43.7], [3.93, 0.96, 42.25], [2.8, 2.91, 39.42], [5.05, 2.91, 37.97], [3.93, 0.97, 36.51], [2.79, 2.97, 33.68], [5.04, 2.91, 32.24], [3.82, 1.05, 30.76], [-0.56, 4.85, 45.18], [1.68, 4.85, 43.7], [0.56, 2.91, 42.25], [-0.56, 4.85, 39.42], [1.68, 4.86, 37.97], [0.56, 2.91, 36.51], [-0.51, 4.83, 33.68], [1.68, 4.85, 32.11], [0.53, 2.78, 30.76], [6.17, 0.96, 45.18], [1.68, 0.96, 43.7], [3.93, 4.85, 42.25], [6.17, 0.97, 39.42], [1.68, 0.97, 37.97], [3.93, 4.85, 36.51], [6.12, 0.93, 33.68], [1.68, 0.97, 32.32], [-2.68, 4.9, 30.76]], "relaxed_positions_A": [[1.68, 0.98, 6.66], [-0.0, 1.95, 7.1], [0.0, 0.0, 8.68], [1.68, 0.97, 10.24], [-0.0, 1.94, 10.7], [1.68, 0.97, 12.43], [0.0, 1.94, 12.89], [0.0, 0.0, 14.45], [1.68, 0.97, 16.0], [0.0, 1.94, 16.47], [1.68, 0.97, 18.19], [0.0, 1.94, 18.66], [0.0, 0.0, 20.21], [1.68, 0.97, 21.76], [0.0, 1.94, 22.23], [1.68, 0.97, 23.96], [0.0, 1.94, 24.41], [0.01, 0.02, 25.99], [1.68, 0.97, 27.51], [0.02, 1.96, 28.02], [-0.0, 3.89, 6.66], [-1.68, 4.86, 7.1], [-1.68, 2.92, 8.68], [0.0, 3.89, 10.24], [-1.68, 4.86, 10.7], [0.0, 3.89, 12.43], [-1.68, 4.86, 12.89], [5.05, 2.92, 14.45], [0.0, 3.89, 16.0], [-1.68, 4.86, 16.47], [0.0, 3.89, 18.19], [-1.68, 4.86, 18.66], [5.05, 2.92, 20.21], [0.0, 3.89, 21.76], [-1.68, 4.86, 22.23], [0.0, 3.89, 23.97], [-1.68, 4.86, 24.41], [5.05, 2.92, 26.01], [-0.01, 3.91, 27.52], [-1.7, 4.87, 28.02], [5.05, 0.98, 6.66], [3.37, 1.95, 7.1], [3.37, 0.0, 8.68], [5.05, 0.97, 10.24], [3.37, 1.94, 10.7], [5.05, 0.97, 12.43], [3.37, 1.94, 12.89], [3.37, 0.0, 14.45], [5.05, 0.97, 16.0], [3.37, 1.94, 16.47], [5.05, 0.97, 18.19], [3.37, 1.94, 18.66], [3.37, 0.0, 20.21], [5.05, 0.97, 21.76], [3.37, 1.94, 22.23], [5.05, 0.97, 23.97], [3.36, 1.94, 24.41], [-0.02, 5.83, 25.99], [5.08, 0.97, 27.52], [3.37, 1.92, 28.02], [3.37, 3.89, 6.66], [1.68, 4.86, 7.1], [1.68, 2.92, 8.68], [3.37, 3.89, 10.24], [1.68, 4.86, 10.7], [3.37, 3.89, 12.43], [1.68, 4.86, 12.89], [1.68, 2.92, 14.45], [3.37, 3.89, 16.0], [1.68, 4.86, 16.47], [3.37, 3.89, 18.19], [1.68, 4.86, 18.66], [1.68, 2.92, 20.21], [3.37, 3.89, 21.76], [1.68, 4.86, 22.23], [3.37, 3.89, 23.97], [1.68, 4.86, 24.41], [1.7, 2.89, 25.99], [3.36, 3.86, 27.52], [1.68, 4.86, 27.95], [2.81, 2.92, 45.2], [5.06, 2.92, 43.72], [3.93, 0.98, 42.28], [2.81, 2.93, 39.44], [5.05, 2.93, 37.99], [3.93, 0.98, 36.54], [2.8, 2.96, 33.72], [5.05, 2.91, 32.29], [3.83, 1.03, 30.82], [-0.56, 4.86, 45.2], [1.69, 4.87, 43.72], [0.57, 2.92, 42.28], [-0.56, 4.87, 39.44], [1.69, 4.87, 37.99], [0.57, 2.93, 36.54], [-0.52, 4.82, 33.72], [1.68, 4.85, 32.2], [0.55, 2.8, 30.82], [6.18, 0.98, 45.2], [1.69, 0.98, 43.72], [3.93, 4.86, 42.28], [6.17, 0.98, 39.44], [1.69, 0.98, 37.99], [3.93, 4.87, 36.54], [6.12, 0.93, 33.72], [1.68, 0.97, 32.39], [-2.71, 4.9, 30.82]], "largest_force_eV_per_A": 0.021}, "notes_on_the_results": {"warnings": ["The Fermi level has reached r²SCAN's own valence band, whose carriers hold it back, so the barriers are less sure. The edges are read just behind the relaxed atoms."]}, "run_times": ["structure search with the learned potential PET-MAD and D3 (107 atoms): 177 s on 16 vCPUs (AMD EPYC).", "r²SCAN+rVV10 potentials and edges of a bulk crystal in our DFT code (5 atoms): 4 s on 16 vCPUs (AMD EPYC).", "HSE06 band edges of a bulk crystal in our DFT code (5 atoms): 6 s on 16 vCPUs (AMD EPYC).", "r²SCAN+rVV10 relaxation of a slab in our DFT code, 3 runs (27 to 107 atoms): 66 to 906 s each on 16 vCPUs (Intel Xeon).", "r²SCAN+rVV10 single point of a slab in our DFT code, 3 runs (27 to 107 atoms): 30 to 714 s each on 16 vCPUs (AMD EPYC, Intel Xeon)."]}